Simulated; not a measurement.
{"material": "amorphous Si₉₂Ta₈ oxynitride with 38% N", "family": "silicate, aluminate and oxynitride glasses", "design": {"Al": 0, "Mg": 0, "Sr": 0, "La": 0, "Y": 0, "Sc": 0, "Ta": 8, "Ti": 0, "nitrogen": 38}, "nominal_atomic_percent": {"Si": 33.9, "Ta": 2.95, "O": 39.16, "N": 24.0}, "method": "One small cell of this glass, which a learned potential quenched from the melt. r²SCAN in the DFT code relaxed the atoms without spin, in a cell whose volume the potential had set, and HSE06 was run on the result. A gap lies between a cell's highest filled and lowest empty levels at Γ, so tail and defect states count. The formation energy is from the elements' crystals and O₂ and N₂ molecules, with no correction. The quench is many orders of magnitude faster than any real melt's, and the glass has no hydrogen or pores, so a deposited film may be denser or lighter. This composition may crystallise, unmix or lose nitrogen when it is really melted.", "check_against_measurements": "None of these values has been checked against measurements.", "atoms_in_the_cell": {"N": 19, "O": 31, "Si": 26, "Ta": 3}, "shows_crystalline_order": false, "formation_energy_ev_per_atom": -2.066, "r2scan_gap_ev": 3.021, "hse06_gap_ev": 3.965, "relaxation": {"converged": true, "steps": 8, "energy_change_ev": -0.197, "largest_force_left_ev_per_angstrom": 0.036}, "structure_from_the_learned_potential": {"cubic_cell_side_angstrom": 10.097, "positions_angstrom": {"N": [[9.044, 6.07, 4.627], [3.821, 7.725, 9.631], [4.353, 2.257, 1.545], [8.101, 8.362, 6.377], [0.598, 5.58, 2.27], [4.896, 2.119, 8.781], [9.299, 4.841, 9.992], [8.603, 2.267, 0.49], [4.652, 9.879, 7.803], [9.195, 5.576, 7.241], [7.491, 1.764, 2.628], [2.237, 3.18, 3.137], [8.187, 4.399, 2.473], [8.427, 9.397, 1.289], [0.125, 0.195, 6.664], [7.132, 8.223, 3.567], [0.386, 0.937, 2.032], [7.702, 3.695, 5.282], [6.413, 8.275, 9.601]], "O": [[1.298, 1.247, 4.657], [0.845, 2.92, 9.095], [2.266, 1.901, 7.028], [8.506, 3.156, 8.019], [1.791, 5.982, 4.269], [4.186, 7.11, 6.678], [1.857, 8.782, 8.12], [4.753, 9.559, 1.346], [3.484, 3.827, 9.778], [5.194, 3.365, 3.78], [5.54, 8.914, 5.619], [8.46, 6.846, 1.618], [0.522, 7.619, 6.122], [8.856, 9.696, 8.853], [7.225, 0.7, 7.482], [0.104, 3.08, 6.129], [4.37, 7.504, 3.964], [2.283, 0.896, 9.988], [8.859, 7.337, 9.239], [2.659, 8.985, 5.59], [1.529, 8.66, 0.68], [9.987, 8.099, 3.298], [5.502, 1.902, 6.128], [6.376, 5.736, 3.985], [5.504, 7.037, 1.733], [7.572, 0.437, 4.955], [6.281, 3.728, 0.63], [3.566, 5.024, 2.408], [5.061, 0.749, 3.696], [2.678, 0.474, 2.462], [1.212, 6.51, 9.125]], "Si": [[8.848, 3.904, 6.603], [4.394, 0.713, 2.263], [0.878, 1.661, 6.16], [9.132, 6.929, 6.148], [5.627, 1.154, 7.57], [7.092, 8.993, 5.089], [5.101, 8.129, 0.641], [4.07, 8.158, 5.41], [7.812, 4.939, 4.092], [8.748, 0.983, 1.644], [1.602, 0.103, 1.128], [9.358, 3.216, 9.419], [0.334, 6.552, 3.715], [8.589, 9.883, 7.258], [1.329, 8.948, 6.6], [9.729, 6.054, 8.857], [5.821, 7.088, 3.315], [3.962, 3.448, 2.746], [8.512, 8.204, 2.52], [2.109, 7.854, 9.429], [9.192, 5.38, 1.505], [8.09, 8.643, 9.834], [4.911, 3.018, 0.091], [2.015, 4.924, 2.978], [1.508, 1.643, 3.149], [7.514, 3.111, 1.565]], "Ta": [[5.043, 8.182, 8.094], [6.483, 2.038, 4.481], [2.657, 2.329, 8.839]]}}, "structure_relaxed_by_dft": {"cubic_cell_side_angstrom": 10.097, "positions_angstrom": {"N": [[9.064, 6.081, 4.607], [3.795, 7.729, 9.678], [4.377, 2.25, 1.56], [8.148, 8.369, 6.353], [0.596, 5.573, 2.262], [4.904, 2.072, 8.796], [9.319, 4.819, 9.977], [8.573, 2.267, 0.482], [4.517, 9.903, 7.716], [9.197, 5.581, 7.234], [7.481, 1.76, 2.647], [2.24, 3.191, 3.129], [8.199, 4.378, 2.47], [8.439, 9.392, 1.287], [0.142, 0.191, 6.67], [7.162, 8.247, 3.577], [0.377, 0.974, 2.015], [7.714, 3.703, 5.27], [6.388, 8.364, 9.57]], "O": [[1.245, 1.254, 4.641], [0.842, 2.84, 9.095], [2.275, 1.934, 6.99], [8.499, 3.14, 8.009], [1.824, 6.007, 4.238], [4.178, 7.155, 6.685], [1.882, 8.77, 8.105], [4.789, 9.565, 1.381], [3.458, 3.762, 9.747], [5.191, 3.373, 3.788], [5.592, 8.903, 5.656], [8.452, 6.822, 1.652], [0.554, 7.594, 6.153], [8.91, 9.686, 8.857], [7.188, 0.579, 7.517], [0.083, 3.077, 6.123], [4.395, 7.553, 3.966], [2.325, 0.838, 10.001], [8.808, 7.32, 9.265], [2.656, 8.995, 5.564], [1.472, 8.662, 0.68], [10.018, 8.112, 3.283], [5.556, 1.904, 6.163], [6.398, 5.758, 3.971], [5.538, 7.041, 1.731], [7.561, 0.477, 4.962], [6.254, 3.731, 0.64], [3.578, 5.017, 2.394], [5.028, 0.763, 3.741], [2.665, 0.477, 2.473], [1.179, 6.528, 9.138]], "Si": [[8.838, 3.913, 6.604], [4.404, 0.717, 2.289], [0.871, 1.673, 6.158], [9.153, 6.929, 6.13], [5.611, 1.106, 7.585], [7.119, 9.023, 5.094], [5.113, 8.148, 0.647], [4.1, 8.196, 5.426], [7.825, 4.949, 4.083], [8.723, 0.992, 1.643], [1.589, 0.1, 1.144], [9.361, 3.19, 9.404], [0.356, 6.56, 3.692], [8.606, 9.854, 7.271], [1.34, 8.947, 6.588], [9.701, 6.058, 8.856], [5.844, 7.122, 3.317], [3.962, 3.443, 2.743], [8.535, 8.195, 2.519], [2.084, 7.862, 9.438], [9.192, 5.362, 1.493], [8.077, 8.664, 9.82], [4.905, 2.992, 0.082], [2.021, 4.93, 2.959], [1.513, 1.653, 3.144], [7.486, 3.107, 1.567]], "Ta": [[4.959, 8.223, 8.114], [6.463, 2.062, 4.508], [2.675, 2.259, 8.821]]}}, "run_times": ["a learned potential's quench at 7 K/ps in LAMMPS, 4 melts to a run, 4 runs (399 to 402 atoms): 3,895 to 3,968 s each on 4 vCPUs (AMD EPYC).", "a learned potential's quench of 6 small cells in LAMMPS (76 atoms): 192 s on 4 vCPUs (AMD EPYC).", "r²SCAN relaxation, 6 runs (76 to 81 atoms): 36 to 64 s each on 16 vCPUs (Intel Xeon).", "r²SCAN single point, 6 runs (76 to 81 atoms): 7 to 17 s each on 16 vCPUs (Intel Xeon).", "HSE06 single point, 6 runs (76 to 81 atoms): 17 to 34 s each on 16 vCPUs (Intel Xeon)."]}